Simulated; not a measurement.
{"formula": "Ca5GeSb2", "space_group": "Pnma", "property": "band gap", "method": {"name": "HSE06, without phonons or spin–orbit coupling, but for the values that name the coupling", "program": "dft", "known_error": "In our tests on 27 semiconductors to which it gave under 1 eV, HSE06 missed the measured gap by 0.2 eV on average."}, "notes": ["The change that spin–orbit coupling makes to the gap is from HSE06 made self-consistent with it.", "In our tests on 16 gaps under 4 eV, HSE06 with the coupling was 0.2 eV narrower than measured on average, and it can be 1 eV narrower in an ionic crystal."], "structure": {"cell": {"a": 12.827, "b": 9.362, "c": 7.983}, "sites": [["Ca", "4c", 0.0002, 0.25, 0.052], ["Ca", "4c", 0.1932, 0.25, 0.6569], ["Ca", "4c", 0.2843, 0.25, 0.1801], ["Ca", "8d", 0.0831, 0.5252, 0.3325], ["Ge", "4c", 0.0058, 0.25, 0.4474], ["Sb", "8d", 0.1695, 0.0048, 0.9547]], "relaxed_in": "r²SCAN+rVV10", "starting_structure": "a guess, made by putting other elements into another crystal's structure, and relaxing or resizing it with learned potentials"}, "values": {"band_gap_eV": 0.65, "gap_type": "direct", "valence_top_at": "Γ", "conduction_bottom_at": "Γ", "least_direct_gap_eV": 0.65, "band_gap_with_spin_orbit_eV": 0.6, "least_direct_gap_with_spin_orbit_eV": 0.6}, "ground_state": {"method": "r²SCAN+rVV10", "program": "dft", "energy_above_hull_meV_per_atom": 0, "band_gap_eV": 0.51, "band_gap_with_spin_orbit_eV": 0.48, "magnetic_order": "none"}, "run_times": {"this_property": ["HSE06 single point with band energies (32 atoms, 8 k-points, bands at 4 k-points): 45 s on 32 vCPUs (AMD EPYC).", "HSE06 single point (32 atoms, 8 k-points): 28 s on 32 vCPUs (AMD EPYC).", "HSE06+SOC single point (32 atoms, 8 k-points): 2.7 min on 32 vCPUs (AMD EPYC).", "Together these used 2.1 vCPU-hours."]}}